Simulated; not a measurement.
{"formula": "BeS", "space_group": "R3m", "property": "a calculation that gave no result", "of": {"calculation": "the study of a defect", "settings": {"put": "F", "on": "S", "light": true}}, "method": {"name": "the study of a defect, for the crystal as relaxed in r²SCAN", "program": "VASP 6.6.1"}, "notes": ["The remaining notes are on the crystal's structure and ground state.", "The gap in r²SCAN is typically 20 to 30% too narrow, by our tests."], "structure": {"cell": {"a": 3.442, "c": 168.76}, "sites": [["Be", "3a", 0, 0, 0], ["Be", "3a", 0, 0, 0.0334], ["Be", "3a", 0, 0, 0.0668], ["Be", "3a", 0, 0, 0.1168], ["Be", "3a", 0, 0, 0.1668], ["Be", "3a", 0, 0, 0.2167], ["Be", "3a", 0, 0, 0.2667], ["Be", "3a", 0, 0, 0.3167], ["Be", "3a", 0, 0, 0.3834], ["Be", "3a", 0, 0, 0.4335], ["Be", "3a", 0, 0, 0.4834], ["Be", "3a", 0, 0, 0.5334], ["Be", "3a", 0, 0, 0.5834], ["Be", "3a", 0, 0, 0.6334], ["Be", "3a", 0, 0, 0.6834], ["Be", "3a", 0, 0, 0.7501], ["Be", "3a", 0, 0, 0.8001], ["Be", "3a", 0, 0, 0.8501], ["Be", "3a", 0, 0, 0.9001], ["Be", "3a", 0, 0, 0.95], ["S", "3a", 0, 0, 0.0125], ["S", "3a", 0, 0, 0.0459], ["S", "3a", 0, 0, 0.0793], ["S", "3a", 0, 0, 0.1293], ["S", "3a", 0, 0, 0.1793], ["S", "3a", 0, 0, 0.2292], ["S", "3a", 0, 0, 0.2792], ["S", "3a", 0, 0, 0.3292], ["S", "3a", 0, 0, 0.396], ["S", "3a", 0, 0, 0.446], ["S", "3a", 0, 0, 0.4959], ["S", "3a", 0, 0, 0.5459], ["S", "3a", 0, 0, 0.5959], ["S", "3a", 0, 0, 0.6458], ["S", "3a", 0, 0, 0.6959], ["S", "3a", 0, 0, 0.7626], ["S", "3a", 0, 0, 0.8126], ["S", "3a", 0, 0, 0.8626], ["S", "3a", 0, 0, 0.9126], ["S", "3a", 0, 0, 0.9625]], "relaxed_in": "r²SCAN", "starting_structure": "a guess, made by putting other elements into another crystal's structure, and relaxing or resizing it with learned potentials"}, "ground_state": {"method": "r²SCAN", "program": "our DFT code", "energy_above_hull_meV_per_atom": 0, "magnetic_order": "none"}, "notes_on_the_results": {"notes": ["It was stopped before it finished."]}, "run_times": {"this_calculation": ["Our DFT code, r²SCAN single point (40 atoms, 49 k-points): 8 s on 16 vCPUs (Intel Xeon).", "Our DFT code, r²SCAN DFPT Γ-point phonons, permittivity and Born charges with their ground state (40 atoms, 49 k-points, 240-point k-mesh for the field's response in a reduced basis): 77 min on 16 vCPUs (Intel Xeon).", "Our DFT code, HSE06 single point with band energies (40 atoms, 49 k-points, bands at 1 k-point): 2.0 min on 32 vCPUs (Intel Xeon).", "Our DFT code, r²SCAN single point with band energies (40 atoms, 100 k-points, bands at 4 k-points): 27 s on 16 vCPUs (Intel Xeon).", "pydefect, finite-size charge corrections, 9 runs: 10 to 29 s each on 4 vCPUs, summing to 2.6 min."]}}